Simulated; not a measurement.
{"title": "Diffusion of Na through NiSi, as an interstitial", "series": ["Guests in NiSi, between the sites", "Na in silicides, between the sites"], "method": "Plane-wave PAW DFT in our DFT code, in a neutral periodic cell of the ideal crystal, of fixed size, at 0 K, with no zero-point energy or spin–orbit coupling. The learned potential PET-MAD-S 1.6 proposed starting structures, and gives none of the values. r²SCAN relaxed them with quicker settings: a 2×2×2 k-mesh, a smearing of 0.2 eV, coarser grids, larger cores for a host's late metals, and plane waves that fade out around 390 eV. r²SCAN's energies are single points at those structures, on a 6×6×6 mesh (interpolated from a coarser one) with that cutoff at 510 eV and a search for lower electronic and magnetic states, and are extrapolated from a smearing of 0.1 eV to none. PBEsol, RPBE and optB86b-vdW gave single points on the coarse mesh, with spin only where r²SCAN has moments and with those structures stretched to each one's own lattice, and take r²SCAN's correction for the mesh.", "search": "The potential found 42 forms and tried 159 paths between them. r²SCAN then made 34 relaxations, screened the saddles that could matter by single points, and made 26 climbing-image elastic bands, from bent starts. No saddle's vibrations were calculated. The search lets the guest push out a host atom that stays near, but adds no other defect to the ideal crystal. This is diffusion through the perfect lattice, while in a real film grain boundaries are often much faster.", "definitions": "The migration barrier is the highest saddle of the lowest path found on which the guest can travel without end, over the defect's lowest form. The highest saddle over the guest's own element is the solution energy plus the barrier. The guest comes from body-centred cubic Na. A relaxation volume is by how much the defect would swell the crystal at a fixed shape (which the bulk modulus also assumes), and directions are on the conventional cell's three axes.", "known_errors": "Interstitials' barriers in compounds haven't been checked against measurements. In tests, a final mesh 1.6 times as dense moved 9 barriers by 0.01 eV on average (0.4% of their size, and 0.03 eV at most), and 21 vacancies' formation energies by 0.03 eV on average (1.4% of their size, and 0.13 eV at most). Cells of twice the size moved 14 barriers by 0.09 eV on average (3.0% of their size, and 0.39 eV at most), and 12 vacancies' formation energies by 0.07 eV on average (2.3% of their size, and 0.29 eV at most). VASP in our DFT code's place moved 7 barriers by 0.01 eV on average (0.3% of their size, and 0.02 eV at most), and 4 vacancies' formation energies by 0.01 eV on average (0.3% of their size, and 0.02 eV at most). The search can miss a lower path or form. Of 53 routes that a test searched again, twice as hard and with other potentials, 4 ended with a saddle or a resting form over 0.1 eV lower, and 2 with one that much higher, by up to 23% of the barrier. ", "host": {"name": "NiSi", "structure": "MnP type", "space_group": "Pnma (62)", "r²SCAN lattice constants, Å": [5.113, 3.343, 5.57], "r²SCAN bulk modulus, GPa": 182, "supercell": "96 sites, at least 11.14 Å from their images", "formation energy, eV per atom": {"r²SCAN": -0.47, "PBEsol": -0.59, "RPBE": -0.46, "optB86b-vdW": -0.49}, "r²SCAN mean Bader charges, e": {"Ni": -0.53, "Si": 0.53}, "r²SCAN chemical potentials, in eV from the pure elements'": {"Ni-rich": {"Ni": 0.0, "Si": -0.95}, "Si-rich": {"Ni": -0.95, "Si": 0.0}}}, "values": {"migration barrier, eV": {"r²SCAN": 1.86, "PBEsol": 1.84, "RPBE": 1.79, "optB86b-vdW": 1.97}, "solution energy, eV": {"r²SCAN": 4.05, "PBEsol": 4.21, "RPBE": 3.92, "optB86b-vdW": 3.88}, "highest saddle over the guest's own element, eV": {"r²SCAN": 5.91, "PBEsol": 6.05, "RPBE": 5.71, "optB86b-vdW": 5.85}, "directions": "That barrier is for travel along [0 1 0] or any equivalent.", "migration barrier in all three dimensions, eV": {"r²SCAN": 1.97, "PBEsol": 2.01, "RPBE": 1.84, "optB86b-vdW": 2.01}, "with the guest never resting on a host atom's site": {"lowest such form over the lowest of all, eV": {"r²SCAN": 0.48, "PBEsol": 0.58, "RPBE": 0.52, "optB86b-vdW": 0.6}, "migration barrier from that form, eV": {"r²SCAN": 1.69, "PBEsol": 1.85, "RPBE": 1.51, "optB86b-vdW": 1.77}}, "agreement": "r²SCAN, PBEsol, RPBE and optB86b-vdW put the migration barrier from 1.79 to 1.97 eV, a spread of 10% of r²SCAN's value."}, "rates": {"about": "Each is log₁₀ of a rate in s⁻¹, as ν exp(−E/kT) with that functional's energy. ν is 2.9 THz, the frequency in a sine-shaped well of the limiting hop's r²SCAN height, length and mass. That leaves out the entropy and the number of equivalent hops, which can add two or more decades, and an error of 0.1 eV is 0.75 decades at 400 °C.", "one interstitial's passages over the highest saddle": {"100 °C": {"r²SCAN": -12.6, "PBEsol": -12.4, "RPBE": -11.7, "optB86b-vdW": -14.1}, "400 °C": {"r²SCAN": -1.4, "PBEsol": -1.3, "RPBE": -1.0, "optB86b-vdW": -2.3}, "800 °C": {"r²SCAN": 3.7, "PBEsol": 3.8, "RPBE": 4.1, "optB86b-vdW": 3.2}}}, "the lowest form, in r²SCAN": {"form": "The guest is on a site of Ni, 0.1 Å from its centre. An atom of Ni (2.5 Å from the guest) lies off the sites, 2.14 Å from an atom of Si.", "guest's nearest atoms' distances, Å": {"Si": [2.49, 2.53, 2.53, 2.69, 2.69, 2.74], "Ni": [2.53, 2.66, 2.69, 2.69, 2.78]}, "guest's Bader charge, e": 0.74, "guest's Bader volume, Å³": 6.3, "guest's moment, μB": 0.0, "relaxation volume, Å³": 23.9, "atoms around the guest (x y z from it, Å)": "Si -1.88 0.00 1.64; Ni -1.07 0.00 -2.29; Si 1.69 -1.81 0.55; Si 1.69 1.81 0.55; Ni 2.55 0.00 -0.75; Si -1.11 1.97 -1.45; Si -1.11 -1.97 -1.45; Ni -0.12 1.73 2.06; Ni -0.12 -1.74 2.06; Si 1.09 0.00 -2.52; Ni -2.71 0.00 -0.62; Ni -0.02 3.32 -0.07; Ni -0.02 -3.32 -0.07; Si 0.83 0.00 3.24"}, "the highest saddle, in r²SCAN": {"on a hop in which": "the guest moves 2.36 Å, an atom of Si moves 1.79 Å and an atom of Si moves 1.79 Å", "guest's nearest atoms' distances, Å": {"Ni": [2.34, 2.34, 2.89, 2.89, 2.9, 2.9], "Si": [2.45, 2.45, 2.74, 2.74, 2.94, 2.94]}, "guest's Bader charge, e": 0.75, "guest's Bader volume, Å³": 6.4, "guest's moment, μB": 0.0, "relaxation volume, Å³": 22.4, "atoms around the guest (x y z from it, Å)": "Ni 0.00 -1.03 -2.10; Ni 0.00 1.03 2.10; Si 1.30 -0.84 1.89; Si -1.30 0.84 -1.89; Si 0.88 2.54 0.52; Si -0.89 -2.54 -0.52; Ni 2.50 0.89 1.12; Ni -2.51 -0.89 -1.12; Ni 2.55 -0.84 -1.08; Ni -2.56 0.85 1.08; Si 1.61 0.79 -2.33; Si -1.61 -0.79 2.33; Ni 0.05 2.61 -1.75; Ni -0.05 -2.61 1.76"}, "path": {"about": "Energies here are r²SCAN's with the quicker settings, over form A, which is the lowest with the final ones. These hops can be repeated without end, and each round advances the guest by 1.67 Å along [0 1 0] on average.", "forms": {"A": {"energy, eV": 0.0, "form": "The guest is on a site of Ni, 0.1 Å from its centre. An atom of Ni (2.5 Å from the guest) lies off the sites, 2.14 Å from an atom of Si."}, "B": {"energy, eV": 0.44, "form": "The guest is on a site of Ni, 0.24 Å from its centre. An atom of Ni (2.4 Å from the guest) lies off the sites, 2.15 Å from an atom of Si."}, "C": {"energy, eV": 0.62, "form": "The guest is on a site of Ni, 0.44 Å from its centre. Empty or shared site: Si (1.8 Å from the guest). An atom of Si (2.6 Å from the guest) lies off the sites, 2.17 Å from an atom of Ni. An atom of Ni (2.6 Å from the guest) lies off the sites, 2.14 Å from an atom of Si."}, "D": {"energy, eV": 1.28, "form": "The guest is on a site of Si, 0.43 Å from its centre. An atom of Si (2.3 Å from the guest) lies off the sites, 2.22 Å from an atom of Ni."}}, "hops": [{"from": "B", "to": "C", "in which": "an atom of Si moves 0.9 Å", "top, eV": 0.64}, {"from": "C", "to": "D", "in which": "an atom of Ni moves 2.01 Å and the guest moves 1.69 Å", "top, eV": 1.81}, {"from": "D", "to": "D", "in which": "the guest moves 2.36 Å, an atom of Si moves 1.79 Å and an atom of Si moves 1.79 Å", "top, eV": 1.83}, {"from": "D", "to": "C", "in which": "an atom of Ni moves 2.01 Å and the guest moves 1.69 Å", "top, eV": 1.81}, {"from": "C", "to": "B", "in which": "an atom of Si moves 0.9 Å", "top, eV": 0.64}]}, "run_times": ["r²SCAN relaxation of the perfect supercell, in our DFT code (96 atoms): 26 s on 16 vCPUs (AMD EPYC).", "r²SCAN single points at the full cutoff, on the fine mesh with a search for lower electronic states, and on the coarse mesh, in our DFT code, 9 runs (96 to 97 atoms): 703 to 2,652 s each on 16 vCPUs (AMD EPYC, Intel Xeon, Intel Xeon 6975P-C).", "single points in PBEsol, RPBE, optB86b-vdW, in our DFT code, 2 runs (96 to 97 atoms): 66 to 736 s each on 8 vCPUs (AMD EPYC).", "relaxations of a reference crystal or molecule in each functional, in our DFT code, 8 runs (1 to 8 atoms): 6 to 66 s each on 8 vCPUs (AMD EPYC).", "a search for forms and paths with the learned potential PET-MAD-S 1.6, which only proposes structures, 2 runs (97 atoms): 1,443 to 1,569 s each on 8 vCPUs (AMD EPYC).", "a stretch of the search for the lowest path, which is many r²SCAN relaxations and elastic bands, in our DFT code, 4 runs (97 atoms): 608 to 2,909 s each on 16 vCPUs (Intel Xeon)."]}